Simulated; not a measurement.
{"formula": "Fr2NbSCl5", "space_group": "I4mm", "property": "Bader charges", "method": {"name": "r²SCAN+rVV10, with Bader's analysis of the density", "program": "our DFT code", "known_error": "In our tests on over 100 crystals, our DFT code's and VASP's mean charges of an element differed by 0.01 e in the median, and by about 0.3 e at most, in perchlorates, where our DFT code's match a calculation with all the electrons."}, "notes": ["Sites are numbered by element in the order of the structure's list, and are given only where an element's atoms differ by 0.05 e or more.", "A Bader charge is not an oxidation state: in a salt it's usually smaller, and in an alloy it also counts how the atoms share the space.", "Our own script averages the atoms' charges, and gives any maximum of the density on a bond between two like atoms of a non-metal or metalloid to those atoms.", "The values leave out spin–orbit coupling.", "The remaining notes are on the crystal's structure and ground state.", "Nearly all the compounds of Fr from which the hull is built are copies of like elements' compounds, so a missing competing phase is likelier than usual.", "The gap of a halide in r²SCAN+rVV10 is typically 25 to 35% too narrow, by our tests."], "values": {"mean_charges_e": {"Fr": 0.89, "Nb": 2.29, "S": -0.75, "Cl": -0.66}, "charges_of_unlike_sites_e": {"Cl1": -0.73, "Cl2": -0.64}, "mean_basin_volumes_Å3": {"Fr": 39.3, "Nb": 11.3, "S": 32.3, "Cl": 31.1}}, "structure": {"cell": {"a": 7.284, "c": 10.531}, "sites": [["Fr", "4b", 0, 0.5, 0], ["Nb", "2a", 0, 0, 0.2294], ["S", "2a", 0, 0, 0.021], ["Cl", "2a", 0, 0, 0.4767], ["Cl", "8c", 0.2339, 0.2339, 0.2525]], "relaxed_in": "r²SCAN+rVV10", "starting_structure": "a guess, made by putting other elements into another crystal's structure, with its cell estimated from like compounds, by learned potentials and a fit to DFT's volumes"}, "ground_state": {"method": "r²SCAN+rVV10", "program": "our DFT code", "energy_above_hull_meV_per_atom": 0, "magnetic_order": "none"}, "run_times": {"this_property": ["Our DFT code, r²SCAN+rVV10 single point with Bader charges (9 atoms, 5×5×5 k-mesh): 74 s on 4 vCPUs (Intel Xeon)."]}}